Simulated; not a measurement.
{"reaction": "Pt(CH3)2(cod) + CH3OH → PtH(CH3O)(CH3)2(cod)", "what": "Oxidative addition in the gas: the metal inserts into the O–H bond of CH3OH.", "abbreviations": {"cod": "1,5-cyclooctadiene, C8H12"}, "about": "One reaction of two uncharged molecules in the gas. The first is a precursor for atomic layer or chemical vapour deposition, a fragment of one or the product of its earlier exchanges, and the other a co-reactant, etchant, by-product or radical that it may meet. Such reactions run where doses overlap, and are only analogues of those on a surface. The reaction was listed by rule, so the same pair may react faster in another way, and its molecules may never have been made. Each is taken as a monomer, though some, such as BH3 and many of Al's, dimerise. Formulas show which atoms are joined, and no multiple bonds.", "method": {"program": "PySCF 2.15.1, in Gaussian basis sets with density fitting. Elements beyond Kr have scalar-relativistic core potentials, and lighter ones no relativity.", "search": "The learned potential OrbMol-v2 searched each molecule's shapes, conformers and spins. It sought the path from random guesses with the bonds half made, and by drawing the free molecules together, and followed each saddle down on both sides. Isomers of one complex are taken to interconvert freely.", "structures": "The lowest few forms of each molecule and the lowest path's saddles were relaxed in ωB97X-D3(BJ), in def2-TZVP with def2-SVP on C and H. So were that path's intermediates, and the reactants' complex and the deepest one where the potential binds them by over 34 kJ/mol, in one whole spin. That functional also gave the harmonic vibrations (by finite differences), the dipoles, the Mayer bond orders and the Hirshfeld charges, whose free atoms are spherical, spin-restricted Hartree–Fock ones.", "energies": "Single points on those structures in def2-TZVPD, with no counterpoise correction. ωB97M-V is the main method, and each molecule has the spin that is lowest in it. Open shells are unrestricted, and so is a singlet saddle, pair's complex or molecule with a partly filled d shell, where ωB97X-D3(BJ) finds that lower. Those states were tested for stability only in that functional, from which the others start. The d⁰ molecules of Cr, Ru and Os were tested too, unless a doubt says otherwise, but are taken as open shells only where all four functionals prefer that by 8 kJ/mol or more, since exact exchange favours it. Other singlet molecules are restricted and untested. r²SCAN has no exact exchange, and usually puts barriers too low. Spin–orbit coupling is left out, but for the levels of free O, OH and halogen atoms, which are from separate first-order PBE0 runs in our DFT code.", "thermal_terms": "Ideal gases at 1 bar, of rigid rotors with unscaled harmonic vibrations, each in one conformer. The entropy of modes under about 100 cm⁻¹ is damped by Grimme's formula. All the methods share these terms.", "rates": "Transition-state theory from the free reactants over each saddle, with Eckart's tunnelling. That is in series with their meeting, as hard spheres 5 Å across, and with the products' parting, by detailed balance with such a meeting (or for a single product, with its falling apart at kT/h). They're forward rates, in the limit of high pressure, with any complex in a steady state. An error of 10 kJ/mol changes one eightfold at 300 °C. The shared entropies' error can be tenfold too, and isn't in the spread."}, "known_errors": ["Against measurements on small molecules, ωB97M-V missed three of our five marks. Its reaction enthalpies are off by 7 kJ/mol on average (8%) in 27 cases with no transition metal, which passed, and by 20 (24%) in 14 with one, which missed. Its 16 rates of abstraction are off threefold on average, which passed. Its 12 other rates are off twentyfold, and their changes between like cases by 106%, which missed. The worst are its only two of transition metals: Ti(NMe2)4 with NH3 is ten million times too slow, for no known reason, and Fe(CO)4 with H2, which changes spin, 20,000 times too fast. Its 20 activation energies are off by 7 kJ/mol (42%), which missed. In that order CCSD(T), which lacks that Ti case, is off by 6%, 16%, elevenfold, eightfold and 21%. Four more cases have no calculated rate. Nearly all the rates are of silanes and germanes, and none is of Mo, W, Ru, Rh or Ir, nor of an exchange between centres, a silylation, an addition to an oxo or a transfer of O.", "In 47 random cases with a rate, most of them small, a separate search from other random starts gave one over ten times higher in 1 (2%), by 300,000 times, and over ten times lower in 2.", "DFT refines only the potential's lowest saddle for a stage, unless that fails. "], "molecules": {"Pt(CH3)2(cod)": {"spin": "singlet", "charges_e": ["Pt +0.36"], "dipole_D": 3.82, "symmetry_number": 2}, "CH3OH": {"spin": "singlet", "reacting_bonds": ["O–H 0.96 Å, order 0.98"], "charges_e": ["O -0.26"], "dipole_D": 1.78, "symmetry_number": 1}, "PtH(CH3O)(CH3)2(cod)": {"spin": "singlet", "reacting_bonds": ["Pt–O 2.11 Å, order 0.55", "Pt–H 1.56 Å, order 0.84"], "charges_e": ["Pt +0.51"], "dipole_D": 4.35, "symmetry_number": 1}}, "the_parted_bond_in_the_product": "O–H 3.67 Å, order 0.06", "reaction_enthalpy_at_298_K_kJ_mol": {"ωB97M-V": 92.2, "PW6B95-D3(BJ)": 99.2, "PBE0-D3(BJ)": 102.1, "r²SCAN-D4": 79.8, "range": "22.3 kJ/mol, 24% of their mean size", "signs": "agree"}, "of_which_zero_point_kJ_mol": 4.5, "reaction_entropy_at_298_K_J_mol_K": -173.3, "ωB97M-V_reaction_free_energy_at_1_bar_kJ_mol": {"100 °C": 157.2, "200 °C": 174.9, "300 °C": 192.4, "400 °C": 209.9}, "paths": [{"whole_spin": "singlet", "tries": 160, "path": "The lowest found. A lower one may exist.", "stages": [{"saddle_between": "the reactants' complex and the product, by descents on the potential, whose saddle is like this one", "imaginary_mode_cm-1": "886i", "enthalpy_over_the_free_reactants_at_298_K_kJ_mol": {"ωB97M-V": 189.8, "PW6B95-D3(BJ)": 187.7, "PBE0-D3(BJ)": 189.6, "r²SCAN-D4": 166.1, "range": "23.7 kJ/mol, 13% of their mean size", "signs": "agree"}, "of_which_zero_point_kJ_mol": -7.8, "entropy_at_298_K_J_mol_K": -146.4, "parting": ["O–H 1.64 Å, order 0.21"], "forming": ["Pt–O 2.12 Å, order 0.43", "Pt–H 1.53 Å, order 0.79"], "charge_on_the_first_reactants_atoms_e": 0.2, "structure_Å": "Pt 0.00 0.00 0.00; C -0.55 -1.08 1.64; H -1.40 -1.74 1.42; H -0.86 -0.37 2.42; H 0.28 -1.69 2.03; C -1.90 0.73 0.02; H -2.22 1.09 -0.97; H -1.91 1.60 0.70; H -2.65 0.02 0.39; C 0.70 1.80 -1.34; H -0.13 2.47 -1.08; C 0.39 0.82 -2.24; H -0.66 0.78 -2.56; C 1.30 -0.07 -3.07; H 1.23 -1.10 -2.71; H 0.87 -0.07 -4.09; C 2.77 0.33 -3.16; H 3.23 0.26 -2.17; H 3.28 -0.42 -3.78; C 2.98 1.69 -3.79; H 3.17 1.67 -4.87; C 2.94 2.90 -3.23; H 3.12 3.76 -3.90; C 2.68 3.30 -1.80; H 2.03 4.20 -1.81; H 3.63 3.65 -1.35; C 2.06 2.25 -0.87; H 1.94 2.70 0.13; H 2.72 1.39 -0.73; C 2.53 -1.59 0.80; H 2.53 -1.11 1.79; H 3.58 -1.79 0.52; H 2.03 -2.58 0.91; O 1.95 -0.79 -0.20; H 0.46 -1.33 -0.61"}]}], "rates": {"°C": [100, 200, 300, 400], "log10_rate_constant_cm3_per_molecule_and_s": {"ωB97M-V": [-40.5, -34.9, -31.2, -28.6], "PW6B95-D3(BJ)": [-40.2, -34.7, -31.0, -28.5], "PBE0-D3(BJ)": [-40.5, -34.9, -31.2, -28.6], "r²SCAN-D4": [-37.2, -32.3, -29.1, -26.8], "range": [3.3, 2.6, 2.1, 1.8]}, "ωB97M-V_log10_chance_per_collision": [-31.1, -25.6, -21.9, -19.4], "ωB97M-V_limited_at_300_°C_by": "a saddle", "ωB97M-V_tunnelling_factor_at_the_highest_saddle": [1.7, 1.4, 1.2, 1.2]}, "doubts": ["A single product has to lose its energy in collisions, so at a reactor's low pressure the rate can be far lower, or the product may fall apart in another way.", "Some of these results are doubtful; see the notes after them."], "notes_on_the_results": {"doubts": ["On the potential the singlet saddle's descent towards the products stops in a strained form, about 24 kJ/mol over them. The way between the two wasn't sought, so the barrier may be higher.", "The product's values are for its lowest isomer, whose new ligands are 173° apart. The path may end in a higher isomer that has them side by side, and no way between the two was sought."]}, "run_times": ["search over shapes, conformers and spins, with the learned potential OrbMol-v2, 2 runs (29 to 35 atoms): 180 to 357 s each on 16 vCPUs (AMD EPYC).", "ωB97X-D3(BJ) relaxations and vibrations, and single points in four functionals, in PySCF (29 atoms): 2,460 s on 8 vCPUs (AMD EPYC).", "search over shapes, conformers and spins, with the learned potential OrbMol-v2 (6 atoms): 12 s on 4 vCPUs (AMD EPYC).", "ωB97X-D3(BJ) relaxations and vibrations, and single points in four functionals, in PySCF (6 atoms): 31 s on 4 vCPUs (AMD EPYC).", "ωB97X-D3(BJ) relaxations and vibrations, and single points in four functionals, in PySCF (35 atoms): 5,193 s on 16 vCPUs (Intel Xeon).", "search for a reaction's path, with the learned potential OrbMol-v2, 2 runs (35 atoms): 1,575 to 2,525 s each on 16 vCPUs (AMD EPYC, Intel Xeon).", "ωB97X-D3(BJ) saddle search and vibrations, and single points in four functionals, in PySCF (35 atoms): 4,151 s on 16 vCPUs (AMD EPYC)."]}